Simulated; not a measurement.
{"formula": "Tl3InS3", "space_group": "P2_1/m", "property": "orbital make-up of the electronic states", "method": {"name": "r²SCAN+rVV10, with Löwdin's projections of the states", "program": "our DFT code", "known_error": "In our tests on 61 crystals, our DFT code and VASP agreed within 0.05 eV on a centre and 1 point on a share nine times in ten, but another choice of orbitals often changes a share by 10 to 60% of itself, and typically moves a centre by 0.1 eV, or by 0.3 for an early metal's d and 0.7 for a metal's p."}, "notes": ["Our DFT code projects the states on free atoms' orbitals, made orthogonal by Löwdin's method, and our own script averages over energy, so counts and shares are approximate.", "A shell's centre is the mean energy of the middle 80% of its filled states, over all its element's atoms, and its marks are the means around their 10% and 90% points. Its count includes its share of the bonds, so a formally empty shell has one too.", "Energies are from the valence-band top, and states are counted down to −17 eV. A shell may have gaps between its marks, so its centre is a mean and needn't be a level. Weight in a distant band can pull a mark far out, and the centre too.", "The shares of the highest filled and the lowest empty state are means over any states that are degenerate with them. Those within 0.3 eV can differ, since a flatter band nearby can outweigh that state.", "The rest of the states lies in shells that aren't named, such as most elements' outer s, or in no orbital, as between the atoms.", "These states are calculated without spin–orbit coupling, which would split In 5p and Tl 6p.", "The remaining notes are on the crystal's structure and ground state.", "Without spin–orbit coupling, a narrow gap in r²SCAN+rVV10 of a compound of Sb, Te, Hg or Tl can be too wide as well as too narrow."], "values": {"filled_shells": {"Tl 6s": {"electrons_per_atom": 1.8, "centre_eV": -4.43, "lower_mark_eV": -6.4, "upper_mark_eV": -0.8}, "Tl 6p": {"electrons_per_atom": 1.1, "centre_eV": null, "lower_mark_eV": null, "upper_mark_eV": -0.9}, "In 5s": {"electrons_per_atom": 0.9, "centre_eV": -5.92, "lower_mark_eV": -12.6, "upper_mark_eV": -3.6}, "In 5p": {"electrons_per_atom": 1.5, "centre_eV": null, "lower_mark_eV": null, "upper_mark_eV": -1.8}, "S 3p": {"electrons_per_atom": 4.6, "centre_eV": -2.25, "lower_mark_eV": -5.5, "upper_mark_eV": -0.7}}, "shares_within_0.3_eV_of_the_valence_band_top_percent": {"S 3p": 67, "Tl 6s": 23, "Tl 6p": 7, "In 5p": 1, "the rest": 2}, "shares_within_0.3_eV_of_the_conduction_band_bottom_percent": {"Tl 6p": 75, "Tl 6s": 6, "S 3p": 5, "In 5p": 1, "the rest": 12}, "shares_of_the_highest_filled_state_percent": {"S 3p": 69, "Tl 6s": 23, "Tl 6p": 4, "In 5p": 1, "the rest": 2}, "shares_of_the_lowest_empty_state_percent": {"Tl 6p": 77, "Tl 6s": 6, "S 3p": 3, "In 5p": 1, "the rest": 13}}, "structure": {"cell": {"a": 8.404, "b": 3.905, "c": 11.355, "beta": 94.47}, "sites": [["Tl", "2e", 0.1098, 0.25, 0.3501], ["Tl", "2e", 0.1575, 0.25, 0.8624], ["Tl", "2e", 0.6624, 0.25, 0.881], ["In", "2e", 0.6129, 0.25, 0.3843], ["S", "2e", 0.1746, 0.25, 0.6041], ["S", "2e", 0.5904, 0.25, 0.1541], ["S", "2e", 0.6042, 0.25, 0.6146]], "relaxed_in": "r²SCAN+rVV10", "starting_structure": "a guess, made by putting other elements into another crystal's structure, and relaxing or resizing it with learned potentials"}, "ground_state": {"method": "r²SCAN+rVV10", "program": "our DFT code", "energy_above_hull_meV_per_atom": 0, "magnetic_order": "none"}, "notes_on_the_results": {"notes": ["Part of Tl 6p lies far down, among the s bands, which pull its lower mark down to −12.2 eV, and can pull its centre too, which comes out at −3.82 eV, so neither is given as a value.", "Part of In 5p lies far down, among the s bands, which pull its lower mark down to −12.8 eV, and can pull its centre too, which comes out at −6.11 eV, so neither is given as a value."]}, "run_times": {"this_property": ["Our DFT code, r²SCAN+rVV10 single point with density of states (14 atoms, 63 k-points, 490-point k-mesh for the density of states): 56 s on 16 vCPUs (Intel Xeon)."]}}